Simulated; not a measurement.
{"reaction": "WO2Cl2 + SiH2Cl2 → WO2(SiHCl2)Cl + HCl", "what": "Silylation in the gas: the SiHCl2 of SiH2Cl2 takes the place of Cl on W, and that leaves with its H.", "about": "One reaction of two uncharged molecules in the gas. The first is a precursor for atomic layer or chemical vapour deposition, a fragment of one or the product of its earlier exchanges, and the other a co-reactant, etchant, by-product or radical that it may meet. Such reactions run where doses overlap, and are only analogues of those on a surface. The reaction was listed by rule, so the same pair may react faster in another way, and its molecules may never have been made. Each is taken as a monomer, though some, such as BH3 and many of Al's, dimerise. Formulas show which atoms are joined, and no multiple bonds.", "method": {"program": "PySCF 2.15.1, in Gaussian basis sets with density fitting. Elements beyond Kr have scalar-relativistic core potentials, and lighter ones no relativity.", "search": "The learned potential OrbMol-v2 searched each molecule's shapes, conformers and spins. It sought the path from random guesses with the bonds half made, and by drawing the free molecules together, and followed each saddle down on both sides. Isomers of one complex are taken to interconvert freely.", "structures": "The lowest few forms of each molecule and the lowest path's saddles were relaxed in ωB97X-D3(BJ), in def2-TZVP with def2-SVP on C and H. So were that path's intermediates, and the reactants' complex and the deepest one where the potential binds them by over 34 kJ/mol, in one whole spin. That functional also gave the harmonic vibrations (by finite differences), the dipoles, the Mayer bond orders and the Hirshfeld charges, whose free atoms are spherical, spin-restricted Hartree–Fock ones.", "energies": "Single points on those structures in def2-TZVPD, with no counterpoise correction. ωB97M-V is the main method, and each molecule has the spin that is lowest in it. Open shells are unrestricted, and so is a singlet saddle, pair's complex or molecule with a partly filled d shell, where ωB97X-D3(BJ) finds that lower. Those states were tested for stability only in that functional, from which the others start. The d⁰ molecules of Cr, Ru and Os were tested too, unless a doubt says otherwise, but are taken as open shells only where all four functionals prefer that by 8 kJ/mol or more, since exact exchange favours it. Other singlet molecules are restricted and untested. r²SCAN has no exact exchange, and usually puts barriers too low. Spin–orbit coupling is left out, but for the levels of free O, OH and halogen atoms, which are from separate first-order PBE0 runs in our DFT code.", "CCSD(T)": "On restricted Hartree–Fock orbitals with a frozen core, in def2-TZVPP, plus MP2's change on going to def2-QZVPP. It isn't extrapolated to a complete basis. Transition metals' outer s and p shells, and the d shells of Ga to Br and In to I, are correlated in these valence bases with no counterpoise correction, which overbinds their saddles and complexes (by up to 26 kJ/mol, or 39%, in a few tests in MP2).", "thermal_terms": "Ideal gases at 1 bar, of rigid rotors with unscaled harmonic vibrations, each in one conformer. The entropy of modes under about 100 cm⁻¹ is damped by Grimme's formula. All the methods share these terms.", "rates": "Transition-state theory from the free reactants over each saddle, with Eckart's tunnelling. That is in series with their meeting, as hard spheres 5 Å across, and with the products' parting, by detailed balance with such a meeting (or for a single product, with its falling apart at kT/h). They're forward rates, in the limit of high pressure, with any complex in a steady state. An error of 10 kJ/mol changes one eightfold at 300 °C. The shared entropies' error can be tenfold too, and isn't in the spread."}, "known_errors": ["Against measurements on small molecules, ωB97M-V missed three of our five marks. Its reaction enthalpies are off by 7 kJ/mol on average (8%) in 27 cases with no transition metal, which passed, and by 20 (24%) in 14 with one, which missed. Its 16 rates of abstraction are off threefold on average, which passed. Its 12 other rates are off twentyfold, and their changes between like cases by 106%, which missed. The worst are its only two of transition metals: Ti(NMe2)4 with NH3 is ten million times too slow, for no known reason, and Fe(CO)4 with H2, which changes spin, 20,000 times too fast. Its 20 activation energies are off by 7 kJ/mol (42%), which missed. In that order CCSD(T), which lacks that Ti case, is off by 6%, 16%, elevenfold, eightfold and 21%. Four more cases have no calculated rate. Nearly all the rates are of silanes and germanes, and none is of Mo, W, Ru, Rh or Ir, nor of an exchange between centres, a silylation, an addition to an oxo or a transfer of O.", "In 47 random cases with a rate, most of them small, a separate search from other random starts gave one over ten times higher in 1 (2%), by 300,000 times, and over ten times lower in 2.", "DFT refines only the potential's lowest saddle for a stage, unless that fails. "], "molecules": {"WO2Cl2": {"spin": "singlet", "reacting_bonds": ["W–Cl 2.25 Å, order 1.09"], "charges_e": ["W +0.78"], "dipole_D": 1.84, "symmetry_number": 2}, "SiH2Cl2": {"spin": "singlet", "reacting_bonds": ["H–Si 1.47 Å, order 0.94"], "dipole_D": 1.23, "symmetry_number": 2}, "WO2(SiHCl2)Cl": {"spin": "singlet", "reacting_bonds": ["W–Si 2.54 Å, order 0.86"], "charges_e": ["W +0.67"], "dipole_D": 1.09, "symmetry_number": 1}, "HCl": {"spin": "singlet", "reacting_bonds": ["H–Cl 1.28 Å, order 0.99"], "dipole_D": 1.26, "symmetry_number": 1}}, "reaction_enthalpy_at_298_K_kJ_mol": {"ωB97M-V": 118.4, "PW6B95-D3(BJ)": 118.3, "PBE0-D3(BJ)": 114.1, "r²SCAN-D4": 128.8, "CCSD(T)": 118.4, "range": "14.7 kJ/mol, 12% of their mean size", "signs": "agree"}, "of_which_zero_point_kJ_mol": -6.4, "reaction_entropy_at_298_K_J_mol_K": -10.3, "ωB97M-V_reaction_free_energy_at_1_bar_kJ_mol": {"100 °C": 123.1, "200 °C": 125.4, "300 °C": 127.6, "400 °C": 129.9}, "paths": [{"whole_spin": "singlet", "tries": 192, "path": "The lowest found. A lower one may exist.", "stages": [{"saddle_between": "the reactants' complex and the products' complex, by descents in DFT", "imaginary_mode_cm-1": "530i", "enthalpy_over_the_free_reactants_at_298_K_kJ_mol": {"ωB97M-V": 177.1, "PW6B95-D3(BJ)": 168.0, "PBE0-D3(BJ)": 154.0, "r²SCAN-D4": 161.2, "CCSD(T)": 172.4, "range": "23.1 kJ/mol, 14% of their mean size", "signs": "agree"}, "of_which_zero_point_kJ_mol": -6.0, "entropy_at_298_K_J_mol_K": -162.5, "parting": ["W–Cl 2.59 Å, order 0.50", "H–Si 1.99 Å, order 0.20"], "forming": ["W–Si 2.67 Å, order 0.64", "H–Cl 1.42 Å, order 0.59"], "other_bonds_between_the_two": ["W–H 2.06 Å, order 0.16"], "charge_on_the_first_reactants_atoms_e": -0.08, "structure_Å": "W 0.00 0.00 0.00; Cl -1.73 1.01 1.13; Cl -1.99 -1.06 -1.26; O 0.95 1.22 -0.68; O 0.94 -0.81 1.15; Cl 1.03 -3.57 -1.36; Si 1.35 -1.58 -1.67; H 2.73 -1.23 -1.29; H -0.61 -1.30 -1.48; Cl 1.07 -1.16 -3.65"}]}], "rates": {"°C": [100, 200, 300, 400], "log10_rate_constant_cm3_per_molecule_and_s": {"ωB97M-V": [-39.7, -34.4, -31.0, -28.5], "PW6B95-D3(BJ)": [-38.5, -33.4, -30.1, -27.8], "PBE0-D3(BJ)": [-36.5, -31.9, -28.9, -26.7], "r²SCAN-D4": [-37.5, -32.7, -29.5, -27.3], "CCSD(T)": [-39.1, -33.9, -30.5, -28.1], "range": [3.2, 2.5, 2.1, 1.8]}, "ωB97M-V_log10_chance_per_collision": [-30.1, -24.9, -21.5, -19.0], "ωB97M-V_limited_at_300_°C_by": "a saddle", "ωB97M-V_tunnelling_factor_at_the_highest_saddle": [1.2, 1.1, 1.1, 1.1]}, "run_times": ["search over shapes, conformers and spins, with the learned potential OrbMol-v2, 4 runs (2 to 8 atoms): 10 to 27 s each on 4 vCPUs (AMD EPYC, Intel Xeon).", "ωB97X-D3(BJ) relaxations and vibrations, and single points in four functionals, in PySCF, 2 runs (5 to 8 atoms): 180 to 1,107 s each on 8 vCPUs (AMD EPYC).", "ωB97X-D3(BJ) relaxations and vibrations, and single points in four functionals, in PySCF, 2 runs (2 to 5 atoms): 8 to 66 s each on 4 vCPUs (AMD EPYC).", "search for a reaction's path, with the learned potential OrbMol-v2, 2 runs (10 atoms): 217 to 356 s each on 16 vCPUs (AMD EPYC).", "ωB97X-D3(BJ) saddle search and vibrations, and single points in four functionals, in PySCF (10 atoms): 1,825 s on 16 vCPUs (AMD EPYC).", "CCSD(T) in a triple-zeta basis, and MP2 in that and a quadruple-zeta one, in PySCF, 2 runs (8 to 10 atoms): 1,281 to 2,755 s each on 16 vCPUs (Intel Xeon).", "CCSD(T) in a triple-zeta basis, and MP2 in that and a quadruple-zeta one, in PySCF (5 atoms): 248 s on 8 vCPUs (AMD EPYC).", "CCSD(T) in a triple-zeta basis, and MP2 in that and a quadruple-zeta one, in PySCF, 2 runs (2 to 5 atoms): 4 to 63 s each on 4 vCPUs (AMD EPYC)."]}